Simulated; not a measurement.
{"material": "F-43m YNiBi(110) on F-43m SiC(110)", "family": "junctions of semiconductors and insulators", "design": {"substrate": "SiC", "film": "YNiBi", "fit": 1}, "method": "One abrupt interface between two stoichiometric slabs in vacuum, at 0 K, with the film strained to the substrate. Indices are on the axes of each space group's standard setting. Each crystal was relaxed beforehand in r²SCAN+rVV10 in VASP. The learned potential PET-MAD ranked its faces and endings, and with D3 chose the arrangement, and but for magnetic metals and some other magnets set the film's thinning and inner displacements and each slab's far face, which DFT holds as they are. r²SCAN+rVV10 in our DFT code (PAW, 480 eV, dipole correction) relaxed up to 6 Å on each side of the interface, and the same atoms of each slab alone, for up to three pairs of endings. The values are those of the pair with the highest work of separation less the cost of its two cuts, which is the potential's less what the bare slabs gain in DFT. Band edges are those of the unstrained bulk crystals in HSE06, plus any spin–orbit shift from r²SCAN in VASP, lined up by the atoms' potentials in each slab's middle, and followed to the interface along any field there.", "check_against_measurements": {"summary": "The valence offsets were compared with published measurements on 103 pairs, whatever face was measured, and the conduction offsets on 40, many of them derived from measured gaps. They were 0.91 and 0.93 eV off (root mean square). Half of the valence offsets were within 0.38 eV, but 19 missed by over 1 eV, and the worst by 3.9 eV. Sorted afterwards, those with a face that is said to be made neutral by a partly filled plane, or with a warning of a field, did no better than predicting no change, and those with a gap of over 6 eV were about 1.2 eV off. The work and the dipole are unchecked. About a fifth of the library was added after this comparison: most of its magnets, ordered alloys and semimetals, every crystal of over 24 atoms, and those with Pr, Nd or a noble gas.", "properties": {"valence offset": {"bar": "missed, with a mean error in a change of 0.92 eV, against a bar of 0.35 and 1.76 for predicting no change", "least_change_taken_as_resolved": "0.95 eV"}, "conduction offset": {"bar": "missed, with a mean error in a change of 0.70 eV, against a bar of 0.35 and 1.42 for predicting no change", "least_change_taken_as_resolved": "0.95 eV"}}}, "known_limit": "Our DFT code often warns that a k-mesh, which is shifted off Γ, lacks the crystal's symmetry. For 107 bulk crystals with that warning, the HSE06 gaps were within 0.1 eV of VASP's. Its effect on the slabs is untested.", "warnings": ["Spin–orbit coupling may close or invert YNiBi's gap, which these edges don't allow for, so they may be out by a few tenths of an eV.", "Nothing tests how far the two crystals would react in time, or whether this interface could be grown. Other faces, endings or oxygen contents can give very different values."], "caution": "Some of these results are doubtful; see the notes after them.", "substrate": {"formula": "SiC", "space_group": "F-43m", "lattice_lengths_A": [4.35, 4.35, 4.35], "face": "(110)", "cells_in_the_ending": 1, "outer_planes_before_relaxing": "SiC, SiC at 1.5 Å", "on_the_relaxed_bare_face": "each element's outermost atom lies at a depth of 0.0 Å for C and 0.2 Å for Si", "hse06_gap_eV": 2.22, "r2scan_rvv10_gap_without_spin_orbit_coupling_eV": 1.68, "spin_orbit_coupling_included": false, "bare_ionisation_energy_eV": 6.72, "bare_electron_affinity_eV": 4.49}, "film": {"formula": "YNiBi", "space_group": "F-43m", "lattice_lengths_A": [6.427, 6.427, 6.427], "face": "(110)", "cells_in_the_ending": 1, "outer_planes_before_relaxing": "YNiBi, YNiBi at 2.3 Å", "on_the_relaxed_bare_face": "each element's outermost atom lies at a depth of 0.0 Å for Bi, 0.3 Å for Y and 0.4 Å for Ni", "note": "The lattice lengths are the unstrained crystal's, and the bare levels the strained film's.", "hse06_gap_eV": 0.22, "r2scan_rvv10_gap_without_spin_orbit_coupling_eV": 0.3, "spin_orbit_coupling_included": true, "bare_ionisation_energy_eV": 3.68, "bare_electron_affinity_eV": 3.46}, "fit": "1 cell of YNiBi(110) on 2 of SiC(110), with [1-10] along [001], in 26.8 Å² and 78 atoms; the film is strained by −4.3% and −4.3% in the plane and +3.2% along its normal", "values": {"valence_offset_eV": 1.61, "conduction_offset_eV": -0.39, "work_of_separation_J_per_m2": 2.59, "shortest_distance_across_A": 1.96, "interface_dipole_eV": -1.43, "alignment": "straddling (type I), with the lower conduction edge in YNiBi and the higher valence edge in YNiBi"}, "standard_errors": {}, "definitions": {"valence_offset_eV": "The film's valence edge less the substrate's.", "conduction_offset_eV": "The film's conduction edge less the substrate's.", "work_of_separation_J_per_m2": "The energy to part the interface into two relaxed slabs, with the film still strained.", "shortest_distance_across_A": "The shortest distance between an atom of the substrate and one of the film.", "interface_dipole_eV": "How far joining raises the film's levels against the substrate's, from where a common vacuum level puts them."}, "search": ["the learned potential PET-MAD, with D3's dispersion, relaxed 32 placings, and has a work of separation of 2.53 J/m² for this one", "SiC ends, before relaxing and in one cell of its face, in SiC, SiC at 1.5 Å", "YNiBi ends, before relaxing and in one cell of its face, in YNiBi, YNiBi at 2.3 Å"], "other_endings": [], "bonding": "shortest distance across 1.96 Å (Ni–C, the film's atom first); contacts within 1.17 times their covalent radii and 0.7 Å of both atoms' shortest: Ni–C 3.7 per nm² at 1.96 Å, Ni–Si 7.5 per nm² at 2.32–2.37 Å, Y–C 3.7 per nm² at 2.48 Å, Y–Si 3.7 per nm² at 3.00 Å", "structure": {"cell_A": [[0.0, 4.35, 0.0], [-6.152, 0.0, 0.0], [0.0, 0.0, 53.76]], "symbols": "Si C Si C Si C Si C Si C Si C Si C Si C Si C Si C Si C Si C Si C Si C Si C Si C Si C Si C Si C Si C Si C Si C Si C Si C Y Ni Bi Y Ni Bi Y Ni Bi Y Ni Bi Y Ni Bi Y Ni Bi Y Ni Bi Y Ni Bi Y Ni Bi Y Ni Bi", "substrate_atoms": 48, "positions_from_the_learned_potential_A": [[-1.54, 1.95, 6.87], [-3.08, 1.13, 6.63], [-3.08, 0.0, 8.1], [-1.54, 3.29, 8.14], [-1.54, 2.17, 9.71], [-3.08, 1.08, 9.69], [-3.08, 0.0, 11.23], [-1.54, 3.27, 11.23], [-1.54, 2.18, 12.77], [-3.08, 1.09, 12.77], [-3.08, 0.0, 14.3], [-1.54, 3.26, 14.3], [-1.54, 2.18, 15.84], [-3.08, 1.09, 15.84], [-3.08, 0.0, 17.38], [-1.54, 3.26, 17.38], [-1.54, 2.18, 18.91], [-3.08, 1.09, 18.92], [-3.08, 4.35, 20.45], [-1.54, 3.26, 20.45], [-1.54, 2.15, 21.99], [-3.09, 1.1, 22.0], [-3.08, 4.22, 23.42], [-1.51, 3.27, 23.42], [-4.62, 1.95, 6.87], [-0.0, 1.13, 6.63], [-0.0, 0.0, 8.1], [-4.62, 3.29, 8.14], [-4.62, 2.17, 9.71], [-0.0, 1.08, 9.69], [-0.0, 0.0, 11.23], [-4.62, 3.27, 11.23], [-4.61, 2.18, 12.77], [0.0, 1.09, 12.77], [-6.15, 0.0, 14.3], [-4.61, 3.26, 14.3], [-4.61, 2.18, 15.84], [-6.15, 1.09, 15.84], [-6.15, 0.0, 17.38], [-4.61, 3.26, 17.38], [-4.61, 2.17, 18.92], [-0.0, 1.09, 18.91], [-6.15, 4.34, 20.44], [-4.61, 3.26, 20.45], [-4.61, 2.2, 22.01], [-6.14, 1.12, 21.96], [-0.0, 4.3, 23.4], [-4.64, 3.27, 23.54], [-2.46, 4.08, 46.95], [-4.09, 1.9, 46.77], [-5.55, 4.07, 47.13], [-5.54, 1.9, 44.65], [-0.95, 4.08, 44.65], [-2.48, 1.9, 44.61], [-2.46, 4.08, 42.29], [-4.03, 1.9, 42.29], [-5.57, 4.08, 42.29], [-5.54, 1.9, 39.94], [-0.95, 4.08, 39.94], [-2.49, 1.9, 39.94], [-2.46, 4.08, 37.6], [-4.03, 1.9, 37.6], [-5.57, 4.08, 37.6], [-5.54, 1.9, 35.25], [-0.95, 4.08, 35.25], [-2.49, 1.9, 35.25], [-2.46, 4.08, 32.91], [-4.03, 1.9, 32.91], [-5.57, 4.08, 32.91], [-5.54, 1.9, 30.56], [-0.95, 4.08, 30.58], [-2.5, 1.9, 30.56], [-2.38, 4.07, 28.2], [-4.05, 1.9, 28.23], [-5.51, 4.09, 28.22], [-5.67, 2.19, 25.54], [-1.48, 4.16, 25.16], [-2.64, 1.9, 25.98]], "relaxed_positions_A": [[-1.54, 1.95, 6.87], [-3.08, 1.13, 6.63], [-3.08, 0.0, 8.1], [-1.54, 3.29, 8.14], [-1.54, 2.17, 9.71], [-3.08, 1.08, 9.69], [-3.08, 0.0, 11.23], [-1.54, 3.27, 11.23], [-1.54, 2.18, 12.77], [-3.08, 1.09, 12.77], [-3.08, 0.0, 14.3], [-1.54, 3.26, 14.3], [-1.54, 2.18, 15.84], [-3.08, 1.09, 15.84], [-3.08, 0.0, 17.38], [-1.54, 3.26, 17.38], [-1.54, 2.18, 18.92], [-3.07, 1.09, 18.92], [-3.07, 4.35, 20.46], [-1.54, 3.26, 20.47], [-1.53, 2.15, 22.01], [-3.08, 1.09, 22.01], [-3.08, 4.24, 23.45], [-1.5, 3.28, 23.44], [-4.62, 1.95, 6.87], [-0.0, 1.13, 6.63], [-0.0, 0.0, 8.1], [-4.62, 3.29, 8.14], [-4.62, 2.17, 9.71], [-0.0, 1.08, 9.69], [-0.0, 0.0, 11.23], [-4.62, 3.27, 11.23], [-4.61, 2.18, 12.77], [0.0, 1.09, 12.77], [-6.15, 0.0, 14.3], [-4.61, 3.26, 14.3], [-4.61, 2.18, 15.84], [-6.15, 1.09, 15.84], [-6.15, 0.0, 17.38], [-4.61, 3.26, 17.38], [-4.61, 2.18, 18.92], [0.0, 1.09, 18.92], [-6.15, 4.34, 20.45], [-4.61, 3.26, 20.45], [-4.6, 2.2, 22.02], [-6.13, 1.13, 21.97], [0.01, 4.31, 23.43], [-4.63, 3.27, 23.55], [-2.47, 4.08, 46.93], [-4.11, 1.9, 46.75], [-5.56, 4.07, 47.1], [-5.55, 1.9, 44.62], [-0.97, 4.08, 44.62], [-2.49, 1.9, 44.58], [-2.48, 4.08, 42.26], [-4.04, 1.9, 42.26], [-5.58, 4.08, 42.26], [-5.55, 1.9, 39.92], [-0.97, 4.08, 39.92], [-2.51, 1.9, 39.91], [-2.48, 4.08, 37.57], [-4.04, 1.9, 37.57], [-5.58, 4.08, 37.57], [-5.55, 1.9, 35.23], [-0.97, 4.08, 35.23], [-2.51, 1.9, 35.23], [-2.48, 4.08, 32.88], [-4.04, 1.9, 32.88], [-5.58, 4.08, 32.88], [-5.57, 1.9, 30.53], [-0.97, 4.08, 30.55], [-2.52, 1.9, 30.54], [-2.41, 4.07, 28.19], [-4.06, 1.91, 28.24], [-5.53, 4.09, 28.17], [-5.71, 2.2, 25.51], [-1.48, 4.16, 25.19], [-2.7, 1.89, 25.95]], "largest_force_eV_per_A": 0.016}, "notes_on_the_results": {"warnings": ["In the slab of YNiBi, the elements' potentials have shifted from the bulk's by amounts that differ by 0.37 eV, and their mean places its edges.", "The joined cell has next to no gap in r²SCAN, so the offsets depend on how the states there are filled."]}, "run_times": ["structure search with the learned potential PET-MAD and D3 (78 atoms): 215 s on 16 vCPUs (AMD EPYC).", "r²SCAN+rVV10 potentials and edges of a bulk crystal in our DFT code, 2 runs (2 to 3 atoms): 6 to 10 s each on 16 vCPUs (AMD EPYC, Intel Xeon).", "HSE06 band edges of a bulk crystal in our DFT code, 2 runs (2 to 3 atoms): 8 to 12 s each on 16 vCPUs (AMD EPYC, Intel Xeon).", "r²SCAN+rVV10 relaxation of a slab in our DFT code, 3 runs (30 to 78 atoms): 25 to 364 s each on 16 vCPUs (AMD EPYC, Intel Xeon).", "r²SCAN+rVV10 single point of a slab in our DFT code, 3 runs (30 to 78 atoms): 13 to 59 s each on 16 vCPUs (AMD EPYC)."]}